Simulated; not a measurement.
{"property": "energy of slip along a plane", "host": "NiAl", "host_structure": "B2", "slip": "slip by 1/2[1 -1 1] on (1 1 0)", "series": ["The slip by 1/2[1 -1 1] on (1 1 0) in B2 crystals", "Slip in B2 NiAl"], "definition": "It's the generalised stacking-fault energy: the excess over the perfect crystal, for each unit of area, as the crystal above a plane slips on that below. Its highest value is the unstable fault energy, and isn't a dislocation's Peierls barrier. On the straight path the atoms and the cell relax only along the normal. On the free path they also relax sideways, at right angles to the vector. No atom relaxes along the vector, and the plane keeps its smallest cell, so a lower route may exist.", "method": "r²SCAN, with plane waves and PAW, in a leaning periodic cell of 22 atoms with no vacuum, and one slip plane in its 22 Å. The learned potential PET-MAD mapped 99 shifts, up to 0.9 Å to either side of the straight path. Its lowest route gave the free path's starts. The plane waves faded out smoothly about a cutoff of 480 eV, with Gaussian smearing of 0.2 eV, and energies are taken to zero width. It was relaxed on 12×8×1 k-points, and its energy is on 20×14×2. The DFT code's search for lower electronic states ran on each final structure, and included magnetic ones. PBEsol, RPBE and LDA repeated the highest points and the end as single points on r²SCAN's structures, at 360, 360 and 360 eV. The structures were scaled by 0.999 for PBEsol, 1.018 for RPBE and 0.989 for LDA, which brings the pure host to that functional's own volume. There is no spin–orbit coupling, and no vibration or temperature. Neighbours are listed out to 3.03 Å, or to 1.22 times the nearest one's distance if that is more.", "known_errors": "The energy of slip hasn't been checked against measurements. Cells half as long again moved six curves' tops by 0.3% on average. A search on a wider grid, with about four times the points, found no lower unbroken path for any of 20 curves drawn at random.", "geometry_r2SCAN": {"vector_in_the_printed_cells_ang": [-1.432, -2.025, 0.0], "its_length_ang": 2.48, "gap_between_the_atomic_planes_ang": 2.025}, "straight_path": {"highest_energy_mJ_per_m2": {"r2SCAN": 941, "PBEsol": 889, "RPBE": 778, "LDA": 931}, "its_share_of_the_vector": 0.6, "steepest_slope_r2SCAN_GPa": 10.57, "curve_r2SCAN": {"share_of_the_vector": [0.1, 0.2, 0.3, 0.4, 0.5, 0.6, 0.7, 0.8, 0.9, 1.0], "energy_mJ_per_m2": [104, 338, 593, 792, 903, 941, 919, 868, 819, 793], "restoring_stress_GPa": [7.52, 10.56, 9.58, 6.36, 2.84, 0.1, -1.78, -2.28, -1.56, 0.0], "expansion_along_the_normal_ang": [0.02, 0.05, 0.1, 0.15, 0.15, 0.14], "shortest_distance_across_the_plane_ang": ["Ni–Al 2.43", "Al–Ni 2.43", "Al–Ni 2.46", "Ni–Al 2.50", "Ni–Ni 2.51", "Ni–Ni 2.48", "Ni–Ni 2.46", "Ni–Ni 2.46", "Ni–Ni 2.49", "Ni–Ni 2.55"]}, "at_the_highest_point_r2SCAN": {"on_the_coarser_mesh_mJ_per_m2": 927, "nearest_inequivalent_atoms": [{"element": "Ni", "height_ang": -3.09, "neighbours_ang": "2 Al at 2.440, 6 Al at 2.481, 2 Ni at 2.856, 2 Ni at 2.864, 2 Ni at 2.869"}, {"element": "Al", "height_ang": -3.08, "neighbours_ang": "2 Ni at 2.475, 6 Ni at 2.481, 2 Al at 2.820, 2 Al at 2.864, 2 Al at 2.874"}, {"element": "Al", "height_ang": -1.12, "neighbours_ang": "2 Ni at 2.440, 4 Ni at 2.481, 1 Al at 2.577, 1 Ni at 2.608, 2 Al at 2.820, 2 Al at 2.864"}, {"element": "Ni", "height_ang": -1.06, "neighbours_ang": "2 Al at 2.475, 1 Ni at 2.479, 4 Al at 2.481, 1 Al at 2.608, 2 Ni at 2.864, 2 Ni at 2.869"}, {"element": "Al", "height_ang": 1.17, "neighbours_ang": "2 Ni at 2.440, 4 Ni at 2.481, 1 Al at 2.577, 1 Ni at 2.608, 2 Al at 2.820, 2 Al at 2.864"}, {"element": "Ni", "height_ang": 3.15, "neighbours_ang": "2 Al at 2.440, 6 Al at 2.481, 2 Ni at 2.856, 2 Ni at 2.864, 2 Ni at 2.869"}], "cell_ang": [[2.864, 0.0, 0.0], [0.0, 4.05, 0.0], [-0.859, 0.81, 22.428]], "atoms_ang": ["Ni 0.000 2.025 0.930", "Al 1.432 4.050 0.927", "Ni 0.000 4.050 2.947", "Al 1.432 2.025 2.955", "Ni 0.000 2.025 4.983", "Al 1.432 4.050 4.970", "Ni 0.000 4.050 6.997", "Al 1.432 2.025 7.010", "Ni 0.000 2.025 9.029", "Al 1.432 4.050 8.973", "Ni 2.005 2.835 11.208", "Al 0.573 0.810 11.264", "Ni 2.005 0.810 13.240", "Al 0.573 2.835 13.227", "Ni 2.005 2.835 15.254", "Al 0.573 0.810 15.267", "Ni 2.005 0.810 17.290", "Al 0.573 2.835 17.282", "Ni 2.005 2.835 19.307", "Al 0.573 0.810 19.310", "Ni 2.005 0.810 21.332", "Al 0.573 2.835 21.332"]}}, "free_path": {"highest_energy_mJ_per_m2": {"r2SCAN": 811, "PBEsol": 755, "RPBE": 659, "LDA": 782}, "its_share_of_the_vector": 0.47, "curve_r2SCAN": {"share_of_the_vector": [0.1, 0.2, 0.3, 0.4, 0.47, 0.5, 0.6, 0.7, 0.8, 0.9, 1.0], "energy_mJ_per_m2": [85.2, 309, 582, 775, 811, 803, 697, 579, 587, 719, 799], "restoring_stress_GPa": [6.44, 10.95, 10.38, 4.7, -0.32, -2.2, -5.79, -2.98, 3.53, 5.5, 0.14], "expansion_along_the_normal_ang": [0.01, 0.04, 0.14, 0.14], "move_to_the_side_ang": [0.1, 0.13, -0.06, -0.18, -0.23, -0.39, -0.46, -0.4, -0.24, -0.01], "shortest_distance_across_the_plane_ang": ["Al–Ni 2.47", "Al–Ni 2.47", "Al–Ni 2.48", "Al–Ni 2.46", "Ni–Al 2.45", "Al–Ni 2.44", "Al–Ni 2.43", "Al–Ni 2.46", "Al–Ni 2.56", "Ni–Ni 2.53", "Ni–Ni 2.55"]}, "at_the_highest_point_r2SCAN": {"on_the_coarser_mesh_mJ_per_m2": 802, "nearest_inequivalent_atoms": [{"element": "Al", "height_ang": -5.13, "neighbours_ang": "6 Ni at 2.480, 2 Ni at 2.488, 2 Al at 2.859, 3 Al at 2.864, 1 Al at 2.869", "bader_charge_e": 1.93}, {"element": "Ni", "height_ang": -5.12, "neighbours_ang": "2 Al at 2.476, 6 Al at 2.481, 4 Ni at 2.864, 2 Ni at 2.870", "bader_charge_e": -1.94}, {"element": "Ni", "height_ang": -3.1, "neighbours_ang": "1 Al at 2.443, 1 Al at 2.457, 4 Al at 2.480, 2 Al at 2.488, 2 Ni at 2.849, 4 Ni at 2.864", "bader_charge_e": -1.99}, {"element": "Al", "height_ang": -3.1, "neighbours_ang": "2 Ni at 2.466, 1 Ni at 2.474, 5 Ni at 2.480, 1 Al at 2.834, 1 Al at 2.848, 3 Al at 2.864, 1 Al at 2.869", "bader_charge_e": 1.96}, {"element": "Al", "height_ang": -1.11, "neighbours_ang": "2 Ni at 2.445, 1 Ni at 2.457, 1 Ni at 2.463, 2 Ni at 2.480, 1 Ni at 2.497, 1 Al at 2.669, 1 Al at 2.834, 1 Al at 2.848, 2 Al at 2.864", "bader_charge_e": 1.84}, {"element": "Ni", "height_ang": -1.09, "neighbours_ang": "1 Al at 2.447, 3 Al at 2.465, 2 Al at 2.480, 1 Al at 2.497, 1 Ni at 2.624, 2 Ni at 2.849, 2 Ni at 2.864", "bader_charge_e": -1.8}], "cell_ang": [[2.864, 0.0, 0.0], [0.0, 4.05, 0.0], [-0.82, 1.177, 22.415]], "atoms_ang": ["Ni 0.001 2.024 0.938", "Al 1.433 4.049 0.936", "Ni 0.002 4.048 2.956", "Al 1.434 2.023 2.963", "Ni 0.005 2.022 4.990", "Al 1.435 4.048 4.982", "Ni 0.001 4.050 7.016", "Al 1.432 2.025 7.011", "Ni -0.001 2.026 9.020", "Al 1.445 4.041 9.004", "Ni 2.048 3.199 11.221", "Al 0.602 1.185 11.237", "Ni 2.046 1.176 13.225", "Al 0.615 3.200 13.229", "Ni 2.042 3.204 15.250", "Al 0.612 1.177 15.259", "Ni 2.044 1.177 17.284", "Al 0.612 3.202 17.277", "Ni 2.046 3.201 19.303", "Al 0.613 1.176 19.305", "Ni 2.046 1.176 21.328", "Al 0.614 3.201 21.328"]}}, "energy_at_the_straight_path's_end_mJ_per_m2": {"r2SCAN": 793, "PBEsol": 779, "RPBE": 690, "LDA": 830}, "perfect_crystal_r2SCAN": {"space_group": "Pm-3m (221)", "unstrained_cell_to_which_the_indices_refer": {"a_ang": 2.864, "b_ang": 2.864, "c_ang": 2.864, "alpha": 90.0, "beta": 90.0, "gamma": 90.0}, "bulk_modulus_at_fixed_shape_and_sites_GPa": 176, "atoms": [{"element": "Ni", "neighbours_ang": "8 Al at 2.480, 6 Ni at 2.864", "bader_charge_e": -1.94}, {"element": "Al", "neighbours_ang": "8 Ni at 2.480, 6 Al at 2.864", "bader_charge_e": 1.94}]}, "run_times": ["r²SCAN relaxation of the perfect crystal, in the DFT code (2 atoms): 16 s on 8 vCPUs (AMD EPYC).", "a search of paths of slip on the learned potential PET-MAD (12 atoms): 21 s on 16 vCPUs (AMD EPYC).", "r²SCAN single points of the perfect crystal, in the DFT code (22 atoms): 221 s on 8 vCPUs (AMD EPYC).", "r²SCAN relaxations and single points along a slip, in the DFT code, 4 runs (22 atoms): 191 to 1,775 s each on 16 vCPUs (AMD EPYC).", "PBEsol search for the perfect crystal's volume, in the DFT code (2 atoms): 5 s on 8 vCPUs (AMD EPYC).", "PBEsol single points on r²SCAN's structures, in the DFT code (22 atoms): 157 s on 16 vCPUs (AMD EPYC).", "RPBE search for the perfect crystal's volume, in the DFT code (2 atoms): 7 s on 8 vCPUs (AMD EPYC).", "RPBE single points on r²SCAN's structures, in the DFT code (22 atoms): 221 s on 16 vCPUs (AMD EPYC).", "LDA search for the perfect crystal's volume, in the DFT code (2 atoms): 6 s on 8 vCPUs (AMD EPYC).", "LDA single points on r²SCAN's structures, in the DFT code (22 atoms): 158 s on 16 vCPUs (AMD EPYC)."]}